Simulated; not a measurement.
{"formula": "Ni2VGa", "space_group": "I4/mmm", "property": "magnetocrystalline anisotropy and orbital moments", "method": {"name": "r²SCAN with spin–orbit coupling, in the projected form, by second variation, summed by tetrahedra", "program": "dft", "known_error": "On 20 ferromagnetic metals in our tests, given their measured structures and orders, it had the measured easy direction for 16 and the anisotropy constant within a factor of two for 10, but another order can reverse its sign. r²SCAN has no unique form for spins that can tilt. On 60 random magnets with small cells, in the DFT code but with smearing, older PAW data and coarser k-meshes, the spin–orbit part in its multicollinear form, which we trust less, differed from the projected form's by a median of 21%, and had the other sign for 6. In the projected form, second variation came within 10% of self-consistent runs for 56 of the 58 of those that had both."}, "notes": ["The anisotropy is for 0 K, and includes the dipolar energy. We haven't tested the orbital moments against measurements.", "The remaining notes are on the crystal's structure and ground state.", "r²SCAN can give a metal moments that are too large, or that the real one lacks, and can choose the wrong order."], "caution": "Some of these results are doubtful; see the notes after them.", "structure": {"cell": {"a": 3.912, "c": 6.235}, "sites": [["Ni", "4d", 0, 0.5, 0.25], ["V", "2a", 0, 0, 0], ["Ga", "2b", 0, 0, 0.5]], "relaxed_in": "r²SCAN", "starting_structure": "a guess, made by putting other elements into another crystal's structure, and relaxing or resizing it with learned potentials"}, "values": {"anisotropy_constant_MJ_per_m3": 0.096, "anisotropy_energy_meV_per_magnetic_atom": 0.029, "easy_axis": "c", "direction_is_clear_of_the_k_point_error": true, "orbital_moments_μB": {"spins along c": {"V": 0.015}, "spins along a": {"V": 0.005}}}, "ground_state": {"method": "r²SCAN", "program": "dft", "energy_above_hull_meV_per_atom": 10, "magnetic_order": "antiferromagnetic", "kind_of_order_is_decided_in_this_method": false}, "notes_on_the_results": {"notes": ["In the calculated order, spins are parallel out to 3.91 Å, and opposed in all of the V–V pairs at 4.17 Å and in none at 5.53 Å. The real crystal's pattern can be another.", "Spin–orbit coupling is added to the collinear state by second variation. In r²SCAN the spin moments within atomic spheres are V ±1.10 μB.", "The easy axis is c. Spins at right angles to it, along a, cost 0.0287 meV per magnetic atom more, so K = 0.096 MJ/m³, to within about 0.016 from the k-points and how they are summed.", "In meV per magnetic atom, the energy along a less that along c is made of +0.0263 from spin–orbit coupling in second variation with smearing, +0.0087 from removing the smearing and −0.0063 from the dipolar fields between the atoms (without a sample's shape). Half the change in each element's spin–orbit energy is Ni +0.0869, V −0.0867, Ga +0.0261. That splits what two elements cause together equally between them, and would add up to the first part if second order were exact.", "Orbital moments are means over a site's atoms, projected on orthogonalised (Löwdin) atomic orbitals, in second variation, and positive where parallel to the atom's spin.", "The elements' parts nearly cancel, so second variation may be far off a self-consistent result.", "The dipolar part is summed over the spin density of the run without spin–orbit coupling. It leaves out each atom's field on itself, taking an atom to be all the points that lie nearest to it. With touching spheres as the atoms, it would be −0.0065 meV per magnetic atom, in place of −0.0063.", "In its projected form, r²SCAN sees the spin density only along the direction that is being tested, so a tilt of the spins away from that direction has no exchange field.", "The finest k-mesh has 3,456 points. The directions' energies are summed on it by tetrahedra, which have no smearing but converge more slowly with the k-mesh. The density, the spin and orbital moments and the elements' shares have a Gaussian smearing of 0.1 eV. The PAW data and the cutoff, of 528 eV, are the defaults of the DFT code.", "The remaining notes are on the crystal's structure and ground state.", "The magnetic order is undecided, since the lowest states are too close to rank with confidence."]}, "run_times": {"this_property": ["r²SCAN single point (8 atoms, 432 k-points, spin-polarised): 29 s on 4 vCPUs (Intel Xeon).", "NumPy and SciPy, dipolar sum over the spin density: 5 s on 4 vCPUs (Intel Xeon).", "r²SCAN single point with force-theorem magnetic anisotropy, continued from the converged state (8 atoms, 432 k-points, 3,456-point k-mesh for the non-self-consistent bands, spin-polarised): 4.2 min on 4 vCPUs (Intel Xeon).", "Together these used 19 vCPU-minutes."]}}